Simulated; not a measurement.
{"material": "amorphous Al₆₈Ta₂₅Si₇ oxide", "family": "silicate, aluminate and oxynitride glasses", "design": {"Al": 68, "Mg": 0, "Sr": 0, "La": 0, "Y": 0, "Sc": 0, "Ta": 25, "Ti": 0, "nitrogen": 0}, "nominal_atomic_percent": {"Al": 24.42, "Ta": 8.98, "Si": 2.51, "O": 64.09}, "method": "One small cell of this glass, which a learned potential quenched from the melt. r²SCAN in the DFT code relaxed the atoms without spin, in a cell whose volume the potential had set, and HSE06 was run on the result. A gap lies between a cell's highest filled and lowest empty levels at Γ, so tail and defect states count. The formation energy is from the elements' crystals and O₂ and N₂ molecules, with no correction. The quench is many orders of magnitude faster than any real melt's, and the glass has no hydrogen or pores, so a deposited film may be denser or lighter. This composition may crystallise or unmix when it is really melted.", "check_against_measurements": "None of these values has been checked against measurements.", "atoms_in_the_cell": {"Al": 19, "O": 50, "Si": 2, "Ta": 7}, "shows_crystalline_order": false, "formation_energy_ev_per_atom": -3.06, "r2scan_gap_ev": 4.6, "hse06_gap_ev": 5.704, "relaxation": {"converged": true, "steps": 8, "energy_change_ev": -0.18, "largest_force_left_ev_per_angstrom": 0.022}, "structure_from_the_learned_potential": {"cubic_cell_side_angstrom": 9.994, "positions_angstrom": {"Al": [[3.9, 1.127, 2.528], [9.436, 2.8, 0.518], [6.865, 5.228, 7.833], [1.451, 5.919, 7.419], [5.504, 6.364, 0.14], [3.119, 3.922, 1.766], [8.077, 7.351, 2.369], [3.39, 7.364, 5.131], [9.265, 6.893, 9.229], [6.582, 2.219, 4.062], [3.92, 5.058, 6.151], [0.304, 5.071, 2.563], [9.309, 9.474, 7.033], [2.296, 6.34, 0.322], [4.492, 4.136, 8.95], [6.981, 1.533, 1.564], [7.64, 4.646, 0.477], [3.906, 9.002, 0.245], [3.714, 1.6, 9.342]], "O": [[7.316, 3.492, 7.496], [5.38, 8.127, 0.549], [2.703, 7.939, 1.069], [8.502, 0.975, 7.365], [0.901, 9.069, 2.444], [5.051, 4.835, 7.396], [6.268, 9.878, 8.116], [6.811, 5.944, 1.621], [2.807, 6.414, 6.477], [4.443, 4.932, 2.336], [7.043, 6.96, 3.851], [8.777, 8.569, 5.636], [6.397, 6.983, 8.666], [9.38, 6.392, 3.313], [9.253, 4.414, 1.33], [0.682, 3.927, 3.767], [3.839, 5.86, 9.689], [9.951, 1.4, 1.371], [3.497, 3.224, 0.188], [0.259, 2.959, 9.046], [3.906, 0.664, 0.826], [3.566, 9.641, 8.637], [2.406, 7.298, 3.719], [2.401, 1.751, 8.14], [4.679, 6.142, 4.863], [0.536, 1.143, 4.304], [3.158, 3.866, 5.198], [8.38, 5.408, 8.987], [3.829, 8.798, 5.957], [1.043, 6.619, 9.058], [6.04, 4.684, 9.658], [2.199, 4.388, 7.941], [8.508, 7.584, 0.661], [7.627, 2.802, 0.538], [0.112, 6.138, 6.336], [7.409, 5.985, 6.299], [1.817, 5.183, 1.578], [3.481, 9.535, 3.064], [8.299, 9.024, 2.901], [7.171, 0.106, 0.637], [8.78, 8.394, 8.357], [2.833, 2.503, 2.813], [2.932, 1.266, 5.466], [5.078, 2.302, 8.471], [1.069, 9.418, 6.974], [0.793, 2.858, 6.393], [6.249, 1.582, 5.61], [7.95, 1.665, 3.095], [5.554, 1.71, 2.671], [6.578, 3.965, 4.063]], "Si": [[2.359, 8.477, 2.65], [1.337, 2.987, 7.897]], "Ta": [[1.746, 2.713, 4.71], [7.033, 8.742, 9.347], [8.691, 6.77, 5.262], [5.829, 5.501, 3.445], [9.565, 0.396, 2.903], [2.796, 0.042, 6.868], [6.763, 1.751, 7.381]]}}, "structure_relaxed_by_dft": {"cubic_cell_side_angstrom": 9.994, "positions_angstrom": {"Al": [[3.897, 1.15, 2.534], [9.423, 2.791, 0.518], [6.862, 5.25, 7.851], [1.447, 5.894, 7.419], [5.505, 6.362, 0.151], [3.13, 3.927, 1.773], [8.111, 7.385, 2.378], [3.418, 7.352, 5.14], [9.262, 6.9, 9.244], [6.623, 2.222, 4.049], [3.908, 5.029, 6.152], [0.298, 5.068, 2.563], [9.279, 9.453, 7.011], [2.3, 6.355, 0.32], [4.488, 4.119, 8.945], [6.977, 1.529, 1.565], [7.629, 4.64, 0.487], [3.927, 9.027, 0.247], [3.701, 1.584, 9.325]], "O": [[7.312, 3.502, 7.497], [5.386, 8.133, 0.561], [2.724, 7.953, 1.078], [8.504, 0.979, 7.284], [0.932, 9.065, 2.494], [5.042, 4.821, 7.397], [6.309, 9.856, 8.103], [6.802, 5.941, 1.618], [2.805, 6.397, 6.477], [4.466, 4.941, 2.316], [7.066, 6.955, 3.839], [8.757, 8.513, 5.631], [6.395, 6.972, 8.69], [9.408, 6.408, 3.299], [9.239, 4.395, 1.344], [0.668, 3.94, 3.784], [3.838, 5.87, 9.684], [9.975, 1.375, 1.31], [3.504, 3.223, 0.188], [0.22, 3.027, 9.036], [3.909, 0.686, 0.835], [3.584, 9.674, 8.646], [2.471, 7.271, 3.702], [2.34, 1.732, 8.165], [4.7, 6.113, 4.876], [0.488, 1.139, 4.314], [3.135, 3.85, 5.199], [8.378, 5.411, 9.006], [3.794, 8.8, 5.954], [1.043, 6.613, 9.055], [6.031, 4.671, 9.656], [2.217, 4.371, 7.933], [8.541, 7.602, 0.678], [7.613, 2.791, 0.513], [0.106, 6.135, 6.346], [7.399, 5.974, 6.298], [1.818, 5.189, 1.569], [3.509, 9.555, 3.091], [8.319, 9.041, 2.934], [7.149, 0.107, 0.64], [8.76, 8.381, 8.345], [2.816, 2.512, 2.819], [2.876, 1.265, 5.517], [5.066, 2.28, 8.435], [1.044, 9.368, 6.948], [0.768, 2.892, 6.4], [6.226, 1.628, 5.602], [7.98, 1.69, 3.067], [5.553, 1.752, 2.673], [6.641, 3.985, 4.045]], "Si": [[2.393, 8.486, 2.674], [1.321, 2.994, 7.913]], "Ta": [[1.701, 2.708, 4.74], [7.028, 8.74, 9.341], [8.684, 6.733, 5.261], [5.848, 5.5, 3.452], [9.591, 0.402, 2.865], [2.755, 0.018, 6.874], [6.784, 1.779, 7.363]]}}, "run_times": ["a learned potential's quench at 7 K/ps in LAMMPS, 4 melts to a run, 4 runs (401 atoms): 5,173 to 5,229 s each on 4 vCPUs (AMD EPYC).", "a learned potential's quench of 6 small cells in LAMMPS (78 atoms): 255 s on 4 vCPUs (AMD EPYC).", "r²SCAN relaxation, 6 runs (78 atoms): 30 to 70 s each on 16 vCPUs (AMD EPYC, Intel Xeon).", "r²SCAN single point, 6 runs (78 atoms): 7 to 11 s each on 16 vCPUs (AMD EPYC, Intel Xeon).", "HSE06 single point, 6 runs (78 atoms): 13 to 23 s each on 16 vCPUs (AMD EPYC)."]}